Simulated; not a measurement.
{"what": "the In 3d XPS line, atom by atom", "series": ["the In 3d line in this stack, by the atom's bonds and depth, with typical atoms of the commonest and the most unlike bondings", "the In 3d line of In in each bonding at an interface, from that of the InAs there, by the stack"], "stack": "HfO₂ on In-terminated InAs(001)", "model": "The clean cell has 227 atoms and is 12.2 × 12.2 Å in the plane. It repeats 16 Å of InAs and 12 Å of amorphous HfO₂, with no vacuum. The cell is a periodic stack of 16 Å of InAs(001), at its own r²SCAN lattice in the plane, and 12 Å of amorphous HfO₂, of about 9.9 g/cm³. The channel's two faces have 35 In–O and 2 In–H bonds. The film has just enough oxygen to close every shell. The learned potentials NEP89 and PET-MAD melted the film and cooled it over about 160 ps, with restraints that kept the faces' chosen bonds, the layers and a small dipole, and kept it from crystallising. It was chosen from several such quenches for a clean gap and a weak field in the channel, in r²SCAN. r²SCAN made and undid 24 defects in it, to let it settle, and relaxed its atoms and its period. A real interface has many local structures, and this is only one model.", "method": "XPS binding energies by ΔSCF in VASP 6.6.1, with plane waves to 420 eV and PAW potentials, in the screened hybrid HSE06, the meta-GGA r²SCAN and the GGA PBEsol, each self-consistent. A binding energy is the total energy with one core electron taken from one atom, less the ground state's, with the atoms held. The valence electrons relax about the hole. The hole is spherical and has no spin, and the other core electrons are frozen, so there are no multiplets, spin–orbit splittings, satellites or widths. The structures were relaxed beforehand in our DFT code's HSE06. The runs have the one k-point (¼, ¼, ¼). The electron leaves the cell, and the hole's periodic images are removed by this study's own solution of Komsa and Pasquarello's model, with the layers' calculated optical permittivities. That leaves a lone hole at its nearest interface, with the thick layer on each side going on for ever, and with any layer of under 8.5 Å between them as it is. No layer has free carriers. The PAW files are As_GW, H, Hf_sv_GW, In_d and O. VASP's warning from BRMIX comes once, as a charged cell's run starts from neutral atoms' densities, and is harmless there. Where mixing didn't settle, a run went on by direct minimisation, and any error from FEXCP is that first try's.", "known_errors": "Against measurements, this study's HSE06 values (r²SCAN's at metals) were off on average by 0.32 eV (28.4%) in 55 shifts of atoms at interfaces or defects (with the right sign in 50 of the 51 of 0.3 eV or more), 0.33 eV (12.1%) in 16 shifts between layers (with the right sign in 16 of the 16 of 0.3 eV or more) and 0.42 eV (42% of a typical shift of 1 eV) in 38 lines counted from another element's or from a metal's Fermi level. Our marks are 25% with nine right signs in ten for each of the first two groups, and 0.5 eV for the third. By those, the first misses. Without GeO₂'s values, whose miss led us to change Ge's PAW file, the first group was 0.29 eV (26.6%) off, and the first misses. 49 more measured values have no calculated one. A measured peak's assignment to a bonding is itself often inferred, and some were measured on another shell, as Ga's and Ge's 3d. Of the shifts in the first two groups, In's 2 were 0.20 eV (41%) off, too small. As a test of the frozen core, HSE06's shifts between gas molecules were set against all-electron ΔSCF in PySCF: In 3d was, in one shift, within 0.01 eV (1%). In r²SCAN, a cell of twice the area moved six shifts in three clean stacks by up to 0.04 eV (4% of a shift of 1 eV), and a 4 × 4 mesh of k-points by up to 0.01. A shift between two layers includes this model's interface dipole. Its error can only be judged from the band offsets, which have the functional's own error too.", "conventions": "A shift is positive where the binding energy is higher, and counts from a layer's mean line in the clean stack: In 3d from that of the InAs. A mean line is that of the layer's regular inner atoms, with their mean initial state and the mean screening of up to three of them. A shift's initial-state part is that of the core's Kohn–Sham level in the ground state, and its final-state part is the rest, which comes from how the hole is screened. Each binding energy is calculated as a difference from the same line in a gas. A shift uses no measured value. The valence edge of InAs is its bulk's, at the layer's middle in the clean stack, in each functional's own bands, and a crystal's includes spin–orbit coupling. Its distance from this cell's last filled level is our DFT code's, with r²SCAN's for PBEsol. A measurement from the Fermi level is higher by that level's height over the edge. An IAO charge is an atom's charge in our DFT code's intrinsic atomic orbitals, in HSE06, without the hole. Atoms keep their numbers in the clean stack. A depth counts from the plane that divides two layers, which an interface's own atoms can lie on either side of. Interface 1 is the upper cation-terminated (001) face of InAs under HfO₂. Interface 2 is the lower cation-terminated (001) face of InAs under HfO₂.", "mean_lines": [{"line": "In 3d", "layer": "InAs", "inner_atoms": 32, "of_which_a_hole_counts_in_the_mean": 1, "shift_eV": "the zero", "In 3d binding energy from the valence edge of InAs, less that of gaseous InCl₃ from the vacuum, eV": {"HSE06": -9.49, "r²SCAN": -9.28, "PBEsol": -9.03}, "standard_deviation_of_their_initial_state_shifts_in_PBEsol_eV": 0.08, "slope_of_the_layer's_initial_state_shifts_along_z_in_PBEsol_eV_per_nm": 0.08, "part of the line that is screening by the other layers, in the continuum model, eV": 0.02}], "atoms_with_a_hole": [{"atom": "In52", "place": "6.6 Å into the InAs from interface 1", "bonds_angstrom": {"As44": 2.636, "As60": 2.637, "As43": 2.656, "As59": 2.659}, "iao_charge": 0.26, "In 3d shift, eV": {"HSE06": 0.02, "r²SCAN": 0.02, "PBEsol": 0.02}, "parts_of_PBEsol's_shift_eV": {"initial_state": 0.02, "final_state": 0.0}}, {"atom": "In7", "place": "0.3 Å into the InAs from interface 2", "bonds_angstrom": {"O111": 2.183, "O102": 2.193, "O106": 2.206, "As15": 2.691, "As12": 2.762}, "iao_charge": 0.88, "In 3d shift, eV": {"HSE06": 0.06, "r²SCAN": 0.05, "PBEsol": -0.03}, "parts_of_PBEsol's_shift_eV": {"initial_state": -0.38, "final_state": 0.35}}, {"atom": "In5", "place": "0.5 Å into the InAs from interface 2", "bonds_angstrom": {"O104": 2.024, "O109": 2.166, "As13": 2.655, "As10": 2.694}, "iao_charge": 0.83, "In 3d shift, eV": {"HSE06": 0.11, "r²SCAN": 0.09, "PBEsol": 0.03}, "parts_of_PBEsol's_shift_eV": {"initial_state": -0.29, "final_state": 0.32}}, {"atom": "In4", "place": "1.0 Å into the InAs from interface 2", "bonds_angstrom": {"H108": 1.765, "O107": 2.242, "As12": 2.573, "As9": 2.626}, "iao_charge": 0.5, "In 3d shift, eV": {"HSE06": -0.07, "r²SCAN": -0.06, "PBEsol": -0.09}, "parts_of_PBEsol's_shift_eV": {"initial_state": -0.31, "final_state": 0.22}}], "agreement_of_the_functionals_on_those_shifts": {"margin": 0.1, "all methods": {"on_each_atom's_sign": {"agree": 0, "disagree": 0, "too_close_to_tell": 4}, "on_each_pair's_order": {"agree": 1, "disagree": 0, "too_close_to_tell": 5}}, "r²SCAN against HSE06": {"on_each_atom's_sign": {"agree": 0, "disagree": 0, "too_close_to_tell": 4}, "on_each_pair's_order": {"agree": 2, "disagree": 0, "too_close_to_tell": 4}, "mean_difference": -0.005, "mean_absolute_difference_as_percent_of_the_mean_size": null, "mean_absolute_difference_in_changes_between_atoms_as_percent_of_their_mean_size": null}, "PBEsol against HSE06": {"on_each_atom's_sign": {"agree": 0, "disagree": 0, "too_close_to_tell": 4}, "on_each_pair's_order": {"agree": 1, "disagree": 0, "too_close_to_tell": 5}, "mean_difference": -0.0475, "mean_absolute_difference_as_percent_of_the_mean_size": null, "mean_absolute_difference_in_changes_between_atoms_as_percent_of_their_mean_size": null}}, "PBEsol's initial-state shifts of all the In atoms, with no hole": [{"layer": "InAs", "bonded_to": "four As", "atoms": 32, "mean_eV": 0.0, "range_eV": [-0.17, 0.15]}, {"layer": "InAs", "bonded_to": "two As, one H and one O", "atoms": 2, "mean_eV": -0.32, "range_eV": [-0.33, -0.31]}, {"layer": "InAs", "bonded_to": "two As and two O", "atoms": 9, "mean_eV": -0.27, "range_eV": [-0.62, 0.06]}, {"layer": "InAs", "bonded_to": "three O and two As", "atoms": 5, "mean_eV": -0.31, "range_eV": [-0.43, -0.16]}], "median minutes for one hole on 32 CPUs, with each functional starting from the last one's orbitals": {"PBEsol": 8.5, "r²SCAN": 7.8, "HSE06": 45.6}, "run_times": ["single points of the ground state in VASP, in PBEsol, then r²SCAN, then HSE06 (227 atoms): 5,226 s on 32 vCPUs (AMD EPYC).", "single points with a core hole in VASP, in PBEsol, then r²SCAN, then HSE06, 4 runs (227 atoms): 3,166 to 5,417 s each on 32 vCPUs (AMD EPYC)."]}